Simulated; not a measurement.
{"formula": "Mg3Ta2O8", "space_group": "Cmce", "property": "lattice thermal conductivity", "of": {"temperature_K": 300}, "method": {"name": "the phonons' Boltzmann equation with three-phonon, four-phonon and isotope scattering, and wave-like tunnelling between branches, on forces from r²SCAN", "program": "The DFT code, phono3py 4.13 and FourPhonon 1.3, with our own scripts for the force constants", "known_error": "In our test of r²SCAN near 300 K on 44 crystals that are bonded in three dimensions, it lay typically 13% above single crystals' measured values and 50% above polycrystals', and one in ten was off by a factor of 2."}, "notes": ["The crystal is taken as perfectly ordered, and any mixing of its elements on one kind of site, as in a solid solution, would usually lower the conductivity, and greatly if their masses differ widely.", "The conductivity is a mean over directions, for the perfect lattice as it is at 0 K, whether or not that survives to this temperature.", "The force constants were fitted to the forces in 54 randomly displaced supercells, with Born charges found by perturbation theory with r²SCAN.", "The strongest bonds set the cubic forces' share, which says little of a loosely held atom.", "The carriers' medians are weighted by the heat that each mode carries, and that of the free path needn't be the product of the other two. These medians follow whichever modes still carry the heat, so more scattering can raise them.", "Branches are counted from the lowest at each wavevector.", "The phonons' mesh has 210 wavevectors, and a listed mode's share of the heat is that of all its equivalent wavevectors together. The modes nearest Γ also stand for the longer waves that the mesh misses, so their shares, and those of the lowest frequencies, depend on the mesh.", "Tunnelling between branches is in the conductivity, and is left out of the shares of the heat and of the medians.", "The grains' walls are taken to scatter every phonon. The values by axis within one grain have the bulk crystal's tunnelling.", "An element's sites are numbered in the order in which the structure lists them.", "Wavevectors q are in the reciprocal axes of the conventional cell.", "The values leave out spin–orbit coupling.", "The remaining notes are on the crystal's structure and ground state.", "In a wide-gap oxide of Ti, V, Nb, Ta, Mo or W, the gap in r²SCAN is typically 0 to 15% below the measured edge of absorption, by our tests."], "caution": "The crystal's structure or ground state is in some doubt; see the notes after the results.", "structure": {"cell": {"a": 6.126, "b": 11.873, "c": 8.571}, "sites": [["Mg", "4a", 0, 0, 0], ["Mg", "8e", 0.25, 0.1309, 0.25], ["Ta", "8f", 0, 0.1246, 0.6175], ["O", "8f", 0, 0.0003, 0.2428], ["O", "8f", 0, 0.2431, 0.232], ["O", "16g", 0.2421, 0.116, 0.4913]], "relaxed_in": "r²SCAN", "starting_structure": "a guess, made by putting other elements into another crystal's structure, and relaxing or resizing it with learned potentials"}, "values": {"conductivity_W_per_m_K": 8.4, "conductivity_by_axis_W_per_m_K": {"a": 9.1, "b": 7.0, "c": 9.0}, "isotopically_pure_conductivity_W_per_m_K": 8.4, "conductivity_in_100_nm_grains_W_per_m_K": 4.7, "conductivity_by_axis_within_one_100_nm_grain_W_per_m_K": {"a": 5.3, "b": 3.9, "c": 5.0}, "frequency_below_which_heat_is_carried_in_100_nm_grains_cm-1": {"50%": 74, "90%": 244}, "percent_of_heat_by_the_lowest_three_branches_in_100_nm_grains": 62, "lattice_thermal_diffusivity_mm2_per_s": 3.3, "isochoric_heat_capacity_MJ_per_m3_K": 2.55, "heat_carriers": {"median_free_path_nm": 80, "median_speed_km_per_s": 3.1, "median_lifetime_ps": 24, "percent_of_heat_capacity_that_carries_half_the_heat": 0.53}, "frequency_below_which_heat_is_carried_cm-1": {"50%": 58, "90%": 141}, "percent_of_heat_by_frequency_cm-1": {"0 to 50": 36, "50 to 100": 47, "100 to 150": 7, "150 to 200": 1, "200 to 250": 3, "250 to 300": 2, "over 300": 3}, "percent_of_heat_by_branch": {"1": 21, "2": 38, "3": 19, "4": 3, "5": 2, "6": 2, "7 to 78": 16}, "modes_that_carry_the_most_heat": [{"branch": 2, "at": "q = (0, 0, 1/5)", "equivalent_wavevectors": 2, "frequency_cm-1": 29, "speed_km_per_s": 3.6, "lifetime_ps": 130, "percent_of_heat": 4.8}, {"branch": 2, "at": "q = (1/7, 0, 0)", "equivalent_wavevectors": 2, "frequency_cm-1": 29, "speed_km_per_s": 3.7, "lifetime_ps": 120, "percent_of_heat": 4.6}, {"branch": 2, "at": "q = (1/7, 1/3, 1/5)", "equivalent_wavevectors": 8, "frequency_cm-1": 50, "speed_km_per_s": 3.3, "lifetime_ps": 45, "percent_of_heat": 4.6}, {"branch": 1, "at": "q = (1/7, 1/3, 0)", "equivalent_wavevectors": 4, "frequency_cm-1": 40, "speed_km_per_s": 3.2, "lifetime_ps": 66, "percent_of_heat": 3.6}, {"branch": 3, "at": "q = (1/7, 0, 1/5)", "equivalent_wavevectors": 4, "frequency_cm-1": 64, "speed_km_per_s": 5.3, "lifetime_ps": 24, "percent_of_heat": 3.2}, {"branch": 2, "at": "q = (1/7, 1/3, 0)", "equivalent_wavevectors": 4, "frequency_cm-1": 42, "speed_km_per_s": 3.4, "lifetime_ps": 51, "percent_of_heat": 3.1}, {"branch": 3, "at": "q = (0, 1/3, 0)", "equivalent_wavevectors": 2, "frequency_cm-1": 54, "speed_km_per_s": 5.4, "lifetime_ps": 30, "percent_of_heat": 3.0}, {"branch": 1, "at": "q = (0, 0, 1/5)", "equivalent_wavevectors": 2, "frequency_cm-1": 24, "speed_km_per_s": 3.0, "lifetime_ps": 120, "percent_of_heat": 3.0}], "heat_capacity_weighted_anharmonic_linewidth_percent_of_frequency": 1.9, "cubic_forces_at_classical_thermal_displacements_percent_of_harmonic": 15, "four_phonon_percent_of_heat_carrying_phonons_scattering": 3, "tunnelling_percent_of_conductivity": 6}, "ground_state": {"method": "r²SCAN", "program": "dft", "energy_above_hull_meV_per_atom": 77, "magnetic_order": "none"}, "notes_on_the_results": {"notes": ["The conductivity would be 3% higher without four-phonon scattering, and unchanged in the relaxation-time approximation.", "Our own correction for the longest sound waves, which phono3py's mesh samples poorly, gives 18% of the conductivity.", "Tunnelling isn't calculated again for the mean values without four-phonon scattering, with one isotope of each element and in grains, but is held at 0.51 W/(m K).", "By the fitted force constants, the lowest optical mode at Γ is 84 cm⁻¹, moving the atoms mostly along a, with 79% of its kinetic energy on Ta and 20% on O (19% on O3); and the lowest mode of the waves that double the cell, at q = (0, 0, 1/2), is 58 cm⁻¹, moving the atoms mostly along b, with 69% of its kinetic energy on Ta, 19% on O and 12% on Mg.", "A separate calculation of its harmonic spectrum, by frozen waves, found no imaginary mode at its own wavevectors.", "The remaining notes are on the crystal's structure and ground state.", "Another structure of this formula, one built by analogy with a form of Zn₃Ta₂O₈, in space group C2/c, lies 20 meV per atom below the crystal."]}, "run_times": {"this_property": ["Drawing of randomly displaced supercells: 3 s on 4 vCPUs (AMD EPYC).", "r²SCAN single point, 58 runs: from 8 s (104 atoms, 2 k-points) to 54 s (130 atoms, 6 k-points) on 16 vCPUs, summing to 18 min.", "r²SCAN DFPT permittivity and Born charges with their ground state (26 atoms, 45 k-points, further k-points of its own for the field's response): 23 s on 16 vCPUs (AMD EPYC).", "phono3py and FourPhonon, phonon Boltzmann transport with three-phonon scattering and randomly sampled four-phonon processes, after a fit of force constants to given forces (26 atoms, 210 three-phonon q-points): 3.9 min on 16 vCPUs (AMD EPYC).", "Together these used 6.1 vCPU-hours."]}}